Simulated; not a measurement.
{"material": "Fddd RuAl₂(101) on Pa-3 SrN₂O₆(100)", "family": "junctions of semiconductors and insulators", "design": {"substrate": "SrN2O6", "film": "RuAl2", "fit": 1}, "method": "One abrupt interface between two stoichiometric slabs in vacuum, at 0 K, with the film strained to the substrate. Indices are on the axes of each space group's standard setting. Each crystal was relaxed beforehand in r²SCAN+rVV10 in VASP. The learned potential PET-MAD ranked its faces and endings, and with D3 chose the arrangement, and but for magnetic metals and some other magnets set the film's thinning and inner displacements and each slab's far face, which DFT holds as they are. r²SCAN+rVV10 in our DFT code (PAW, 480 eV, dipole correction) relaxed up to 6 Å on each side of the interface, and the same atoms of each slab alone, for up to three pairs of endings. The values are those of the pair with the highest work of separation less the cost of its two cuts, which is the potential's less what the bare slabs gain in DFT. Band edges are those of the unstrained bulk crystals in HSE06, plus any spin–orbit shift from r²SCAN in VASP, lined up by the atoms' potentials in each slab's middle, and followed to the interface along any field there.", "check_against_measurements": {"summary": "The valence offsets were compared with published measurements on 103 pairs, whatever face was measured, and the conduction offsets on 40, many of them derived from measured gaps. They were 0.91 and 0.93 eV off (root mean square). Half of the valence offsets were within 0.38 eV, but 19 missed by over 1 eV, and the worst by 3.9 eV. Sorted afterwards, those with a face that is said to be made neutral by a partly filled plane, or with a warning of a field, did no better than predicting no change, and those with a gap of over 6 eV were about 1.2 eV off. The work and the dipole are unchecked. About a fifth of the library was added after this comparison: most of its magnets, ordered alloys and semimetals, every crystal of over 24 atoms, and those with Pr, Nd or a noble gas.", "properties": {"valence offset": {"bar": "missed, with a mean error in a change of 0.92 eV, against a bar of 0.35 and 1.76 for predicting no change", "least_change_taken_as_resolved": "0.95 eV"}, "conduction offset": {"bar": "missed, with a mean error in a change of 0.70 eV, against a bar of 0.35 and 1.42 for predicting no change", "least_change_taken_as_resolved": "0.95 eV"}}}, "warnings": ["Only those faces of SrN₂O₆ that have small cells were tried, so it may have one of lower energy.", "Nothing tests how far the two crystals would react in time, or whether this interface could be grown. Other faces, endings or oxygen contents can give very different values."], "caution": "Some of these results are doubtful; see the notes after them.", "substrate": {"formula": "SrN2O6", "space_group": "Pa-3", "lattice_lengths_A": [7.684, 7.684, 7.684], "face": "(100)", "cells_in_the_ending": 1, "outer_planes_before_relaxing": "O₄, N₂ at 0.5 Å, Sr₂O₂ at 1.7 Å, O₂ at 1.9 Å", "on_the_relaxed_bare_face": "each element's outermost atom lies at a depth of 0.0 Å for O, 0.6 Å for N and 1.9 Å for Sr", "hse06_gap_eV": 5.78, "r2scan_rvv10_gap_without_spin_orbit_coupling_eV": 4.31, "spin_orbit_coupling_included": true, "bare_ionisation_energy_eV": 9.66, "bare_electron_affinity_eV": 3.88}, "film": {"formula": "RuAl2", "space_group": "Fddd", "lattice_lengths_A": [4.699, 7.963, 8.772], "face": "(101)", "cells_in_the_ending": 1, "outer_planes_before_relaxing": "Ru₂Al₄, Ru₂Al₄ at 2.1 Å", "on_the_relaxed_bare_face": "each element's outermost atom lies at a depth of 0.0 Å for Al and 0.3 Å for Ru", "note": "The lattice lengths are the unstrained crystal's, and the bare levels the strained film's.", "hse06_gap_eV": 0.59, "r2scan_rvv10_gap_without_spin_orbit_coupling_eV": 0.18, "spin_orbit_coupling_included": true, "bare_ionisation_energy_eV": 4.61, "bare_electron_affinity_eV": 4.01}, "fit": "3 cells of RuAl₂(101) on 2 of SrN₂O₆(100), with [010] along [010], in 118.1 Å² and 378 atoms; the film is strained by +2.9% and −3.5% in the plane and −0.1% along its normal", "values": {"valence_offset_eV": 4.81, "conduction_offset_eV": -0.38, "work_of_separation_J_per_m2": 1.68, "shortest_distance_across_A": 1.78, "interface_dipole_eV": -0.24, "alignment": "straddling (type I), with the lower conduction edge in RuAl₂ and the higher valence edge in RuAl₂"}, "standard_errors": {}, "definitions": {"valence_offset_eV": "The film's valence edge less the substrate's.", "conduction_offset_eV": "The film's conduction edge less the substrate's.", "work_of_separation_J_per_m2": "The energy to part the interface into two relaxed slabs, with the film still strained.", "shortest_distance_across_A": "The shortest distance between an atom of the substrate and one of the film.", "interface_dipole_eV": "How far joining raises the film's levels against the substrate's, from where a common vacuum level puts them."}, "search": ["the learned potential PET-MAD, with D3's dispersion, relaxed 32 placings, and has a work of separation of 1.90 J/m² for this one", "SrN₂O₆ ends, before relaxing and in one cell of its face, in O₄, N₂ at 0.5 Å, Sr₂O₂ at 1.7 Å, O₂ at 1.9 Å", "RuAl₂ ends, before relaxing and in one cell of its face, in Ru₂Al₄, Ru₂Al₄ at 2.1 Å"], "other_endings": [], "bonding": "shortest distance across 1.78 Å (Al–O, the film's atom first); contacts within 1.17 times their covalent radii and 0.7 Å of both atoms' shortest: Al–O 9.3 per nm² at 1.78–1.98 Å, Al–N 0.8 per nm² at 2.08 Å, Ru–O 0.8 per nm² at 2.22 Å, Ru–Sr 1.7 per nm² at 3.75–3.84 Å", "structure": {"cell_A": [[7.684, 0.0, 0.0], [0.0, 15.368, 0.0], [0.0, 0.0, 56.0]], "symbols": "O O O O N N O O Sr Sr O O N N O O O O O O O O N N O O Sr Sr O O N N O O O O O O O O N N O O Sr Sr O O N N O O O O O O O O N N O O Sr Sr O O N N O O O O O O O O N N O O Sr Sr O O N N O O O O O O O O N N O O Sr Sr O O N N O O O O O O O O N N O O Sr Sr O O N N O O O O O O O O N N O O Sr Sr O O N N O O O O O O O O N N O O Sr Sr O O N N O O O O O O O O N N O O Sr Sr O O N N O O O O Ru Ru Al Al Al Al Ru Ru Al Al Al Al Ru Ru Al Al Al Al Ru Ru Al Al Al Al Ru Ru Al Al Al Al Ru Ru Al Al Al Al Ru Ru Al Al Al Al Ru Ru Al Al Al Al Ru Ru Al Al Al Al Ru Ru Al Al Al Al Ru Ru Al Al Al Al Ru Ru Al Al Al Al Ru Ru Al Al Al Al Ru Ru Al Al Al Al Ru Ru Al Al Al Al Ru Ru Al Al Al Al Ru Ru Al Al Al Al Ru Ru Al Al Al Al Ru Ru Al Al Al Al Ru Ru Al Al Al Al Ru Ru Al Al Al Al Ru Ru Al Al Al Al Ru Ru Al Al Al Al Ru Ru Al Al Al Al Ru Ru Al Al Al Al Ru Ru Al Al Al Al Ru Ru Al Al Al Al Ru Ru Al Al Al Al Ru Ru Al Al Al Al Ru Ru Al Al Al Al Ru Ru Al Al Al Al Ru Ru Al Al Al Al Ru Ru Al Al Al Al", "substrate_atoms": 180, "positions_from_the_learned_potential_A": [[5.63, 3.28, 7.13], [5.9, 7.11, 7.13], [7.39, 2.01, 7.36], [4.14, 5.86, 7.37], [5.25, 6.26, 7.74], [6.28, 2.42, 7.74], [5.74, 5.78, 8.83], [5.78, 1.94, 8.82], [7.62, 0.01, 9.07], [3.91, 3.85, 9.07], [2.25, 1.55, 9.04], [1.59, 5.4, 9.05], [2.69, 1.15, 10.14], [1.15, 4.99, 10.15], [0.22, 5.59, 10.71], [3.62, 1.75, 10.71], [1.66, 3.98, 10.69], [2.17, 0.14, 10.69], [5.99, 0.17, 11.18], [5.53, 4.0, 11.18], [4.03, 5.57, 11.22], [7.5, 1.72, 11.22], [5.05, 5.03, 11.71], [6.48, 1.19, 11.71], [5.59, 5.52, 12.73], [5.94, 1.68, 12.73], [0.0, 3.84, 12.9], [3.84, 0.0, 12.9], [2.1, 2.17, 13.07], [1.74, 6.01, 13.07], [2.65, 2.65, 14.09], [1.2, 6.49, 14.09], [3.67, 2.1, 14.57], [0.17, 5.94, 14.57], [1.68, 7.52, 14.64], [2.17, 3.67, 14.64], [6.01, 3.67, 15.0], [5.52, 7.52, 15.0], [7.52, 2.1, 15.07], [4.01, 5.94, 15.07], [5.04, 6.49, 15.55], [6.49, 2.65, 15.55], [5.59, 6.01, 16.57], [5.94, 2.17, 16.57], [0.0, 0.0, 16.74], [3.84, 3.84, 16.74], [2.1, 1.68, 16.91], [1.74, 5.52, 16.91], [2.65, 1.2, 17.94], [1.2, 5.04, 17.94], [0.17, 5.59, 18.42], [3.67, 1.74, 18.42], [1.68, 4.01, 18.48], [2.17, 0.17, 18.48], [6.01, 0.17, 18.84], [5.52, 4.01, 18.84], [4.01, 5.59, 18.91], [7.52, 1.74, 18.91], [5.04, 5.04, 19.39], [6.49, 1.2, 19.39], [5.59, 5.52, 20.41], [5.94, 1.68, 20.41], [0.0, 3.84, 20.58], [3.84, 0.0, 20.58], [2.01, 1.95, 20.86], [1.7, 6.02, 20.89], [2.58, 2.51, 21.82], [1.17, 6.5, 21.91], [3.61, 1.99, 22.33], [0.14, 5.97, 22.4], [1.65, 7.53, 22.46], [2.15, 3.59, 22.27], [6.16, 3.6, 22.81], [5.43, 7.58, 22.89], [7.48, 1.88, 22.81], [4.08, 5.9, 22.8], [4.99, 6.52, 23.38], [6.6, 2.56, 23.36], [5.47, 6.08, 24.45], [6.13, 2.21, 24.48], [7.39, 15.18, 24.54], [3.94, 3.75, 24.23], [1.75, 1.88, 24.77], [1.87, 5.22, 24.48], [2.53, 1.18, 25.44], [1.04, 4.87, 25.29], [0.55, 5.93, 25.96], [3.75, 1.31, 25.44], [3.08, 4.0, 26.89], [1.98, 0.31, 26.27], [5.63, 10.96, 7.13], [5.9, 14.8, 7.13], [7.39, 9.7, 7.36], [4.14, 13.54, 7.37], [5.25, 13.94, 7.74], [6.28, 10.1, 7.74], [5.74, 13.46, 8.83], [5.78, 9.62, 8.82], [7.62, 7.69, 9.07], [3.91, 11.53, 9.07], [2.25, 9.24, 9.04], [1.59, 13.08, 9.05], [2.69, 8.83, 10.14], [1.15, 12.67, 10.15], [0.22, 13.27, 10.71], [3.62, 9.43, 10.71], [1.66, 11.67, 10.69], [2.17, 7.83, 10.69], [5.99, 7.85, 11.18], [5.53, 11.69, 11.18], [4.03, 13.25, 11.22], [7.5, 9.41, 11.22], [5.05, 12.71, 11.71], [6.48, 8.87, 11.71], [5.59, 13.2, 12.73], [5.94, 9.36, 12.73], [0.0, 11.53, 12.9], [3.84, 7.68, 12.9], [2.1, 9.85, 13.07], [1.74, 13.69, 13.07], [2.65, 10.33, 14.09], [1.2, 14.17, 14.09], [3.67, 9.78, 14.57], [0.17, 13.62, 14.57], [1.68, 15.2, 14.64], [2.17, 11.36, 14.64], [6.01, 11.36, 15.0], [5.52, 15.2, 15.0], [7.52, 9.78, 15.07], [4.01, 13.62, 15.07], [5.04, 14.17, 15.55], [6.49, 10.33, 15.55], [5.59, 13.69, 16.57], [5.94, 9.85, 16.57], [0.0, 7.68, 16.74], [3.84, 11.53, 16.74], [2.1, 9.36, 16.91], [1.74, 13.2, 16.91], [2.65, 8.88, 17.94], [1.2, 12.72, 17.94], [0.17, 13.27, 18.42], [3.67, 9.43, 18.42], [1.68, 11.69, 18.48], [2.17, 7.85, 18.48], [6.01, 7.85, 18.84], [5.52, 11.69, 18.84], [4.01, 13.27, 18.91], [7.52, 9.43, 18.91], [5.04, 12.72, 19.39], [6.49, 8.88, 19.39], [5.59, 13.2, 20.41], [5.94, 9.36, 20.41], [0.0, 11.53, 20.58], [3.84, 7.68, 20.58], [2.13, 9.82, 20.8], [1.65, 13.88, 21.0], [2.65, 10.3, 21.82], [1.16, 14.16, 22.1], [3.62, 9.72, 22.38], [0.15, 13.53, 22.52], [1.65, 15.08, 22.81], [2.21, 11.36, 22.32], [5.95, 11.47, 22.74], [5.32, 15.09, 22.93], [7.51, 9.97, 22.79], [3.85, 13.5, 22.94], [4.79, 14.1, 23.48], [6.54, 10.56, 23.33], [5.23, 13.7, 24.6], [6.17, 10.2, 24.48], [7.57, 7.89, 24.38], [3.72, 11.39, 24.48], [2.27, 8.98, 24.92], [1.14, 11.56, 24.9], [3.29, 8.3, 24.93], [0.46, 11.8, 25.89], [0.0, 13.01, 25.99], [4.27, 8.88, 25.6], [3.11, 12.63, 26.89], [2.99, 7.22, 27.06], [7.1, 4.25, 48.52], [5.21, 1.69, 48.52], [4.61, 4.23, 48.87], [0.02, 1.67, 48.87], [1.85, 4.39, 48.71], [2.77, 1.83, 48.7], [3.26, 3.16, 46.57], [1.37, 0.6, 46.57], [0.73, 3.1, 46.69], [3.9, 0.54, 46.68], [5.8, 3.19, 46.62], [6.52, 0.63, 46.62], [7.12, 2.02, 44.53], [5.2, 4.58, 44.53], [4.59, 2.01, 44.58], [0.04, 4.57, 44.58], [1.98, 2.07, 44.56], [2.65, 4.63, 44.56], [3.28, 0.89, 42.49], [1.35, 3.46, 42.49], [0.77, 0.89, 42.5], [3.87, 3.45, 42.5], [5.83, 0.89, 42.49], [6.49, 3.45, 42.49], [7.13, 4.87, 40.42], [5.2, 2.31, 40.42], [4.61, 4.87, 40.43], [0.03, 2.31, 40.43], [1.99, 4.87, 40.42], [2.65, 2.31, 40.42], [3.28, 3.73, 38.35], [1.35, 1.17, 38.35], [0.77, 3.73, 38.36], [3.87, 1.17, 38.36], [5.83, 3.73, 38.35], [6.49, 1.17, 38.35], [7.13, 2.59, 36.28], [5.2, 5.15, 36.28], [4.61, 2.58, 36.29], [0.03, 5.15, 36.29], [1.99, 2.59, 36.28], [2.65, 5.15, 36.28], [3.28, 1.45, 34.21], [1.35, 4.01, 34.21], [0.77, 1.44, 34.22], [3.87, 4.01, 34.22], [5.83, 1.45, 34.21], [6.49, 4.01, 34.21], [7.13, 5.42, 32.2], [5.2, 2.86, 32.19], [4.59, 5.47, 32.14], [0.05, 2.88, 32.13], [1.99, 5.41, 32.14], [2.65, 2.85, 32.14], [3.28, 4.34, 30.17], [1.38, 1.73, 30.04], [0.74, 4.4, 30.01], [3.91, 1.84, 30.03], [5.83, 4.21, 30.18], [6.49, 1.67, 30.12], [7.08, 3.18, 28.22], [5.16, 0.68, 28.18], [4.6, 3.29, 27.87], [7.61, 0.68, 27.94], [1.79, 3.23, 27.99], [2.74, 0.57, 28.11], [7.1, 9.37, 48.52], [5.21, 6.81, 48.52], [4.61, 9.35, 48.87], [0.02, 6.79, 48.87], [1.85, 9.52, 48.71], [2.77, 6.96, 48.7], [3.26, 8.28, 46.57], [1.37, 5.72, 46.57], [0.73, 8.23, 46.69], [3.9, 5.67, 46.68], [5.8, 8.32, 46.62], [6.52, 5.76, 46.62], [7.12, 7.15, 44.53], [5.2, 9.71, 44.53], [4.59, 7.13, 44.58], [0.04, 9.7, 44.58], [1.98, 7.19, 44.56], [2.65, 9.75, 44.56], [3.28, 6.02, 42.49], [1.35, 8.58, 42.49], [0.77, 6.01, 42.5], [3.87, 8.58, 42.5], [5.83, 6.02, 42.49], [6.49, 8.58, 42.49], [7.13, 10.0, 40.42], [5.2, 7.44, 40.42], [4.61, 9.99, 40.43], [0.03, 7.43, 40.43], [1.99, 10.0, 40.42], [2.65, 7.43, 40.42], [3.28, 8.85, 38.35], [1.35, 6.29, 38.35], [0.77, 8.85, 38.36], [3.87, 6.29, 38.36], [5.83, 8.86, 38.35], [6.49, 6.29, 38.35], [7.13, 7.71, 36.28], [5.2, 10.27, 36.28], [4.61, 7.71, 36.29], [0.03, 10.27, 36.29], [1.99, 7.71, 36.28], [2.65, 10.27, 36.28], [3.28, 6.57, 34.21], [1.35, 9.13, 34.21], [0.77, 6.56, 34.22], [3.87, 9.13, 34.22], [5.83, 6.57, 34.21], [6.49, 9.13, 34.21], [7.13, 10.57, 32.17], [5.21, 8.0, 32.2], [4.6, 10.56, 32.14], [0.07, 8.02, 32.14], [1.98, 10.52, 32.12], [2.66, 7.96, 32.13], [3.24, 9.44, 30.14], [1.38, 6.87, 30.12], [0.7, 9.48, 30.01], [3.94, 6.98, 30.02], [5.75, 9.32, 30.07], [6.57, 6.81, 30.16], [7.05, 8.27, 28.2], [5.36, 5.74, 28.38], [4.63, 8.18, 27.38], [7.68, 5.78, 27.73], [1.83, 8.25, 28.01], [3.02, 5.64, 27.92], [7.1, 14.49, 48.52], [5.21, 11.93, 48.52], [4.61, 14.47, 48.87], [0.02, 11.91, 48.87], [1.85, 14.64, 48.71], [2.77, 12.08, 48.7], [3.26, 13.41, 46.57], [1.37, 10.84, 46.57], [0.73, 13.35, 46.69], [3.9, 10.79, 46.68], [5.8, 13.44, 46.62], [6.52, 10.88, 46.62], [7.12, 12.27, 44.53], [5.2, 14.83, 44.53], [4.59, 12.26, 44.58], [0.04, 14.82, 44.58], [1.98, 12.32, 44.56], [2.65, 14.88, 44.56], [3.28, 11.14, 42.49], [1.35, 13.7, 42.49], [0.77, 11.13, 42.5], [3.87, 13.7, 42.5], [5.83, 11.14, 42.49], [6.49, 13.7, 42.49], [7.13, 15.12, 40.42], [5.2, 12.56, 40.42], [4.61, 15.11, 40.43], [0.03, 12.56, 40.43], [1.99, 15.12, 40.42], [2.65, 12.56, 40.42], [3.28, 13.98, 38.35], [1.35, 11.42, 38.35], [0.77, 13.97, 38.36], [3.87, 11.41, 38.36], [5.83, 13.98, 38.35], [6.49, 11.42, 38.35], [7.13, 12.83, 36.28], [5.2, 0.03, 36.28], [4.61, 12.83, 36.29], [0.03, 0.03, 36.29], [1.99, 12.84, 36.28], [2.65, 0.03, 36.28], [3.28, 11.69, 34.21], [1.35, 14.25, 34.21], [0.77, 11.69, 34.22], [3.87, 14.25, 34.22], [5.83, 11.69, 34.21], [6.49, 14.25, 34.21], [7.13, 0.31, 32.16], [5.19, 13.12, 32.16], [4.6, 0.31, 32.12], [0.03, 13.12, 32.13], [1.98, 0.28, 32.12], [2.65, 13.08, 32.13], [3.25, 14.53, 30.09], [1.39, 11.96, 30.08], [0.71, 14.57, 30.03], [3.95, 12.03, 30.06], [5.78, 14.47, 30.02], [6.57, 11.93, 30.02], [7.14, 13.47, 28.09], [5.28, 10.81, 28.25], [4.62, 13.37, 27.77], [0.05, 10.76, 27.65], [1.92, 13.33, 28.09], [2.86, 10.88, 28.03]], "relaxed_positions_A": [[5.63, 3.28, 7.13], [5.9, 7.11, 7.13], [7.39, 2.01, 7.36], [4.14, 5.86, 7.37], [5.25, 6.26, 7.74], [6.28, 2.42, 7.74], [5.74, 5.78, 8.83], [5.78, 1.94, 8.82], [7.62, 0.01, 9.07], [3.91, 3.85, 9.07], [2.25, 1.55, 9.04], [1.59, 5.4, 9.05], [2.69, 1.15, 10.14], [1.15, 4.99, 10.15], [0.22, 5.59, 10.71], [3.62, 1.75, 10.71], [1.66, 3.98, 10.69], [2.17, 0.14, 10.69], [5.99, 0.17, 11.18], [5.53, 4.0, 11.18], [4.03, 5.57, 11.22], [7.5, 1.72, 11.22], [5.05, 5.03, 11.71], [6.48, 1.19, 11.71], [5.59, 5.52, 12.73], [5.94, 1.68, 12.73], [0.0, 3.84, 12.9], [3.84, 0.0, 12.9], [2.1, 2.17, 13.07], [1.74, 6.01, 13.07], [2.65, 2.65, 14.09], [1.2, 6.49, 14.09], [3.67, 2.1, 14.57], [0.17, 5.94, 14.57], [1.68, 7.52, 14.64], [2.17, 3.67, 14.64], [6.01, 3.67, 15.0], [5.52, 7.52, 15.0], [7.52, 2.1, 15.07], [4.01, 5.94, 15.07], [5.04, 6.49, 15.55], [6.49, 2.65, 15.55], [5.59, 6.01, 16.57], [5.94, 2.17, 16.57], [0.0, 0.0, 16.74], [3.84, 3.84, 16.74], [2.1, 1.68, 16.91], [1.74, 5.52, 16.91], [2.65, 1.2, 17.94], [1.2, 5.04, 17.94], [0.17, 5.59, 18.42], [3.67, 1.74, 18.42], [1.68, 4.01, 18.48], [2.17, 0.17, 18.48], [6.01, 0.17, 18.84], [5.52, 4.01, 18.84], [4.01, 5.59, 18.91], [7.52, 1.74, 18.91], [5.04, 5.04, 19.39], [6.49, 1.2, 19.39], [5.59, 5.52, 20.41], [5.94, 1.68, 20.41], [0.0, 3.84, 20.58], [3.84, 0.0, 20.58], [2.07, 2.01, 20.77], [1.73, 6.02, 20.76], [2.65, 2.57, 21.73], [1.13, 6.54, 21.74], [3.67, 2.06, 22.23], [0.08, 6.03, 22.19], [1.59, 7.58, 22.26], [2.21, 3.65, 22.18], [6.1, 3.67, 22.73], [5.47, 7.59, 22.78], [7.51, 2.01, 22.71], [4.07, 5.94, 22.74], [5.02, 6.53, 23.29], [6.58, 2.64, 23.27], [5.53, 6.08, 24.35], [6.13, 2.25, 24.37], [7.49, 15.28, 24.53], [3.87, 3.82, 24.29], [1.89, 1.89, 24.59], [1.73, 5.37, 24.22], [2.62, 1.18, 25.33], [1.12, 4.93, 25.18], [0.67, 5.93, 25.95], [3.86, 1.33, 25.42], [2.98, 3.98, 26.81], [2.0, 0.4, 26.19], [5.63, 10.96, 7.13], [5.9, 14.8, 7.13], [7.39, 9.7, 7.36], [4.14, 13.54, 7.37], [5.25, 13.94, 7.74], [6.28, 10.1, 7.74], [5.74, 13.46, 8.83], [5.78, 9.62, 8.82], [7.62, 7.69, 9.07], [3.91, 11.53, 9.07], [2.25, 9.24, 9.04], [1.59, 13.08, 9.05], [2.69, 8.83, 10.14], [1.15, 12.67, 10.15], [0.22, 13.27, 10.71], [3.62, 9.43, 10.71], [1.66, 11.67, 10.69], [2.17, 7.83, 10.69], [5.99, 7.85, 11.18], [5.53, 11.69, 11.18], [4.03, 13.25, 11.22], [7.5, 9.41, 11.22], [5.05, 12.71, 11.71], [6.48, 8.87, 11.71], [5.59, 13.2, 12.73], [5.94, 9.36, 12.73], [0.0, 11.53, 12.9], [3.84, 7.68, 12.9], [2.1, 9.85, 13.07], [1.74, 13.69, 13.07], [2.65, 10.33, 14.09], [1.2, 14.17, 14.09], [3.67, 9.78, 14.57], [0.17, 13.62, 14.57], [1.68, 15.2, 14.64], [2.17, 11.36, 14.64], [6.01, 11.36, 15.0], [5.52, 15.2, 15.0], [7.52, 9.78, 15.07], [4.01, 13.62, 15.07], [5.04, 14.17, 15.55], [6.49, 10.33, 15.55], [5.59, 13.69, 16.57], [5.94, 9.85, 16.57], [0.0, 7.68, 16.74], [3.84, 11.53, 16.74], [2.1, 9.36, 16.91], [1.74, 13.2, 16.91], [2.65, 8.88, 17.94], [1.2, 12.72, 17.94], [0.17, 13.27, 18.42], [3.67, 9.43, 18.42], [1.68, 11.69, 18.48], [2.17, 7.85, 18.48], [6.01, 7.85, 18.84], [5.52, 11.69, 18.84], [4.01, 13.27, 18.91], [7.52, 9.43, 18.91], [5.04, 12.72, 19.39], [6.49, 8.88, 19.39], [5.59, 13.2, 20.41], [5.94, 9.36, 20.41], [0.0, 11.53, 20.58], [3.84, 7.68, 20.58], [2.17, 9.9, 20.74], [1.66, 13.84, 20.87], [2.71, 10.37, 21.76], [1.18, 14.19, 21.97], [3.7, 9.8, 22.27], [0.19, 13.58, 22.44], [1.68, 15.14, 22.62], [2.24, 11.4, 22.29], [5.99, 11.49, 22.64], [5.41, 15.13, 22.81], [7.49, 9.92, 22.7], [3.91, 13.57, 22.86], [4.89, 14.14, 23.37], [6.55, 10.56, 23.24], [5.37, 13.72, 24.46], [6.16, 10.22, 24.38], [7.61, 7.91, 24.38], [3.67, 11.48, 24.62], [2.27, 9.07, 24.61], [1.08, 11.54, 24.76], [3.22, 8.28, 24.76], [0.45, 11.81, 25.79], [0.05, 13.05, 25.89], [4.24, 8.88, 25.34], [3.09, 13.06, 26.61], [3.0, 7.23, 26.96], [7.06, 4.21, 48.44], [5.17, 1.65, 48.44], [4.57, 4.19, 48.78], [-0.02, 1.63, 48.79], [1.82, 4.35, 48.63], [2.73, 1.79, 48.62], [3.23, 3.12, 46.49], [1.33, 0.56, 46.49], [0.69, 3.07, 46.61], [3.87, 0.5, 46.6], [5.76, 3.15, 46.54], [6.48, 0.59, 46.54], [7.09, 1.98, 44.45], [5.16, 4.54, 44.45], [4.56, 1.97, 44.5], [0.0, 4.53, 44.5], [1.95, 2.03, 44.48], [2.61, 4.59, 44.48], [3.25, 0.85, 42.41], [1.32, 3.42, 42.41], [0.73, 0.85, 42.41], [3.83, 3.41, 42.42], [5.79, 0.85, 42.41], [6.46, 3.42, 42.41], [7.09, 4.83, 40.34], [5.16, 2.27, 40.34], [4.57, 4.83, 40.34], [-0.01, 2.27, 40.35], [1.95, 4.84, 40.34], [2.61, 2.27, 40.34], [3.25, 3.69, 38.27], [1.32, 1.13, 38.27], [0.73, 3.69, 38.27], [3.83, 1.13, 38.28], [5.79, 3.69, 38.27], [6.46, 1.13, 38.27], [7.09, 2.55, 36.2], [5.16, 5.11, 36.2], [4.57, 2.55, 36.2], [-0.01, 5.11, 36.2], [1.95, 2.55, 36.2], [2.61, 5.11, 36.2], [3.25, 1.41, 34.13], [1.32, 3.97, 34.13], [0.73, 1.4, 34.13], [3.83, 3.97, 34.13], [5.79, 1.41, 34.13], [6.46, 3.97, 34.13], [7.1, 5.39, 32.11], [5.15, 2.83, 32.09], [4.56, 5.43, 32.07], [-0.0, 2.84, 32.07], [1.95, 5.38, 32.07], [2.61, 2.81, 32.06], [3.25, 4.32, 30.07], [1.32, 1.71, 29.94], [0.69, 4.35, 29.98], [3.86, 1.82, 29.94], [5.77, 4.23, 30.08], [6.44, 1.67, 30.05], [7.0, 3.21, 28.11], [5.13, 0.72, 28.06], [4.52, 3.34, 27.82], [7.56, 0.71, 27.91], [1.75, 3.23, 27.97], [2.68, 0.53, 28.04], [7.06, 9.33, 48.44], [5.17, 6.77, 48.44], [4.57, 9.31, 48.78], [-0.02, 6.75, 48.79], [1.82, 9.48, 48.63], [2.73, 6.92, 48.62], [3.23, 8.24, 46.49], [1.33, 5.68, 46.49], [0.69, 8.19, 46.61], [3.87, 5.63, 46.6], [5.76, 8.28, 46.54], [6.48, 5.72, 46.54], [7.09, 7.11, 44.45], [5.16, 9.67, 44.45], [4.56, 7.09, 44.5], [0.0, 9.66, 44.5], [1.95, 7.15, 44.48], [2.61, 9.72, 44.48], [3.25, 5.98, 42.41], [1.32, 8.54, 42.41], [0.73, 5.97, 42.41], [3.83, 8.54, 42.42], [5.79, 5.98, 42.41], [6.46, 8.54, 42.41], [7.09, 9.96, 40.34], [5.16, 7.4, 40.34], [4.57, 9.95, 40.34], [-0.01, 7.39, 40.35], [1.95, 9.96, 40.34], [2.61, 7.4, 40.34], [3.25, 8.82, 38.27], [1.32, 6.25, 38.27], [0.73, 8.81, 38.27], [3.83, 6.25, 38.28], [5.79, 8.82, 38.27], [6.46, 6.25, 38.27], [7.09, 7.67, 36.2], [5.16, 10.23, 36.2], [4.57, 7.67, 36.2], [-0.01, 10.23, 36.2], [1.95, 7.67, 36.2], [2.61, 10.23, 36.2], [3.25, 6.53, 34.13], [1.32, 9.09, 34.13], [0.73, 6.53, 34.13], [3.83, 9.09, 34.13], [5.79, 6.53, 34.13], [6.46, 9.09, 34.13], [7.08, 10.53, 32.05], [5.18, 7.97, 32.09], [4.55, 10.55, 32.04], [0.03, 8.0, 32.07], [1.93, 10.48, 32.04], [2.63, 7.92, 32.07], [3.18, 9.38, 30.1], [1.35, 6.82, 30.0], [0.64, 9.44, 29.91], [3.92, 6.94, 29.98], [5.68, 9.31, 29.97], [6.55, 6.78, 30.11], [6.94, 8.21, 28.05], [5.41, 5.83, 28.21], [4.59, 8.25, 27.15], [7.74, 5.69, 27.7], [1.77, 8.14, 27.95], [3.01, 5.63, 27.85], [7.06, 14.46, 48.44], [5.17, 11.89, 48.44], [4.57, 14.43, 48.78], [-0.02, 11.87, 48.79], [1.82, 14.6, 48.63], [2.73, 12.04, 48.62], [3.23, 13.37, 46.49], [1.33, 10.81, 46.49], [0.69, 13.31, 46.61], [3.87, 10.75, 46.6], [5.76, 13.4, 46.54], [6.48, 10.84, 46.54], [7.09, 12.23, 44.45], [5.16, 14.79, 44.45], [4.56, 12.22, 44.5], [0.0, 14.78, 44.5], [1.95, 12.28, 44.48], [2.61, 14.84, 44.48], [3.25, 11.1, 42.41], [1.32, 13.66, 42.41], [0.73, 11.09, 42.41], [3.83, 13.66, 42.42], [5.79, 11.1, 42.41], [6.46, 13.66, 42.41], [7.09, 15.08, 40.34], [5.16, 12.52, 40.34], [4.57, 15.08, 40.34], [-0.01, 12.52, 40.35], [1.95, 15.08, 40.34], [2.61, 12.52, 40.34], [3.25, 13.94, 38.27], [1.32, 11.38, 38.27], [0.73, 13.93, 38.27], [3.83, 11.37, 38.28], [5.79, 13.94, 38.27], [6.46, 11.38, 38.27], [7.09, 12.8, 36.2], [5.16, -0.01, 36.2], [4.57, 12.79, 36.2], [-0.01, -0.01, 36.2], [1.95, 12.8, 36.2], [2.61, -0.01, 36.2], [3.25, 11.65, 34.13], [1.32, 14.21, 34.13], [0.73, 11.65, 34.13], [3.83, 14.21, 34.13], [5.79, 11.65, 34.13], [6.46, 14.21, 34.13], [7.09, 0.27, 32.06], [5.16, 13.09, 32.05], [4.56, 0.28, 32.03], [-0.01, 13.08, 32.03], [1.93, 0.24, 32.04], [2.63, 13.04, 32.03], [3.22, 14.52, 29.98], [1.37, 11.93, 29.95], [0.69, 14.53, 29.91], [3.93, 12.02, 29.9], [5.74, 14.45, 29.92], [6.54, 11.89, 29.89], [7.08, 13.51, 27.96], [5.23, 10.75, 28.05], [4.56, 13.42, 27.62], [-0.0, 10.76, 27.53], [1.91, 13.25, 27.93], [2.74, 10.65, 28.07]], "largest_force_eV_per_A": 0.36}, "notes_on_the_results": {"warnings": ["Alone, the slab of RuAl₂ has states deep in its gap, as a face that isn't fully reconstructed does. Its bare levels, the dipole and the work may therefore be far from a real surface's, and so may the line-up where the crystals hardly bond.", "The joined cell has rearranged, moving an atom of O in SrN₂O₆ by 2.0 Å, and another search could end elsewhere.", "The crystals have begun to react or mix, and the values include that. These atoms have lost at least half of their shortest bonds to their own crystal, and are bonded to the other: 3 O of SrN₂O₆ (from N to Al).", "Relaxation hadn't settled in the joined cell (0.36 eV/Å)."]}, "run_times": ["structure search with the learned potential PET-MAD and D3 (378 atoms): 1,861 s on 16 vCPUs (AMD EPYC).", "r²SCAN+rVV10 potentials and edges of a bulk crystal in our DFT code, 2 runs (6 to 36 atoms): 6 s each on 16 vCPUs (AMD EPYC).", "HSE06 band edges of a bulk crystal in our DFT code (36 atoms): 16 s on 60 vCPUs (AMD EPYC).", "HSE06 band edges of a bulk crystal in our DFT code (6 atoms): 12 s on 16 vCPUs (Intel Xeon).", "r²SCAN+rVV10 relaxation of a slab in our DFT code, 5 runs (180 to 378 atoms): 496 to 3,980 s each on 16 vCPUs (AMD EPYC, Intel Xeon).", "r²SCAN+rVV10 single point of a slab in our DFT code (378 atoms): 574 s on 60 vCPUs (Intel Xeon).", "r²SCAN+rVV10 single point of a slab in our DFT code, 2 runs (180 to 198 atoms): 115 to 268 s each on 16 vCPUs (AMD EPYC, Intel Xeon)."]}